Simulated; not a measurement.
{"material": "P6₃/mmc Zr(0001) on Cc Ga₂S₃(010)", "family": "metals on semiconductors and insulators", "design": {"substrate": "Ga2S3", "film": "Zr", "fit": 1}, "method": "One abrupt interface between two stoichiometric slabs in vacuum, at 0 K, with the film strained to the substrate. Indices are on the axes of each space group's standard setting. Each crystal was relaxed beforehand in r²SCAN+rVV10 in VASP. The learned potential PET-MAD ranked its faces and endings, and with D3 chose the arrangement, and but for magnetic metals and some other magnets set the film's thinning and inner displacements and each slab's far face, which DFT holds as they are. r²SCAN+rVV10 in our DFT code (PAW, 480 eV, dipole correction) relaxed up to 6 Å on each side of the interface, and the same atoms of each slab alone, for up to three pairs of endings. The values are those of the pair with the highest work of separation less the cost of its two cuts, which is the potential's less what the bare slabs gain in DFT. That pair's bare substrate is then looked up in a table, made once beforehand, of the slabs that this library's calculations relaxed for the same cut of that face. The lowest in the same cell and on the same k-mesh is taken, unless one on another mesh, or in a smaller cell that tiles this one, is clearly lower. Any with more paired anions is passed over. The table's slab is run as it stands, in this cell and on this k-mesh, and here it's 0.25 J/m² lower than the search's own. So the work of separation, the substrate's bare levels and the dipole are that slab's. The bare film is the search's own, and may not be its lowest. The field that carries the joined cell's band edges to the interface is still fitted with the search's own slab. Band edges are those of the unstrained bulk crystals in HSE06, plus any spin–orbit shift, lined up by the atoms' potentials in each slab's middle, and followed to the interface along any field there. The spin–orbit shifts of Ga₂S₃ are from r²SCAN in VASP.", "check_against_measurements": {"summary": "The barriers were compared with published measurements on 249 pairs, whatever face was measured and with a pair's two barriers related by its measured gap, and were 0.45 eV off for electrons and 0.53 for holes (root mean square), with the largest misses on wide gaps. Their differences between two substrates under one metal beat predicting none, though for electrons only narrowly without the gaps of over 5 eV, but those between two metals on one substrate didn't: they were 0.44 eV off against 0.38, though 70% of those measured at 0.2 eV or more had the right sign. The works were compared with those of 62 pairs, mostly from liquid drops on ceramics or glass and then raised by 28% (the median by which the solid metals' calculated surface energies exceed their liquids' measured surface tensions), and were 0.76 J/m² too high on average, most of all on nitrides, SiC and diamond, and their differences were worse than predicting none (1.04 against 0.54 J/m²). The dipole is unchecked. Where two metals' barriers were calculated to differ by 0.65 eV or more, the measured difference was typically a third of that, so a ranking of metals is the calculation's, and may not hold in real contacts. The 25 electron barriers that were calculated at 0.6 eV or less, with 1.5 eV or more for holes, were 0.5 eV too low on average. About a fifth of the library was added after this comparison: most of its magnets, ordered alloys and semimetals, every crystal of over 24 atoms, and those with Pr, Nd or a noble gas. Eleven electron barriers with those metals, seven of them Cr's, were then 0.77 eV off, or 0.43 without Cr on BN, which was 2.2 eV too low. Three more were stopped unfinished.", "properties": {"electron barrier": {"bar": "missed, with an error in a change of substrate of 0.63 eV, against a bar of 0.40 and 1.31 for predicting no change", "least_change_taken_as_resolved": "0.65 eV"}, "hole barrier": {"bar": "missed, with an error in a change of substrate of 0.80 eV, against a bar of 0.40 and 1.71 for predicting no change", "least_change_taken_as_resolved": "0.8 eV"}}, "failed": {"a barrier's change between two metals on one substrate": "an error of 0.44 eV, against a bar of 0.40 and 0.38 for predicting no change", "work of separation": "an error in a change of 1.04 J/m², against a bar of 0.45 and 0.54 for predicting no change"}}, "known_limit": "Against measurements of liquid metals on crystals with a gap, this method's works of separation did worse than predicting no change. They are those of ideal, clean faces, and can be many times the measured ones, above all on diamond, SiC and nitrides. Our DFT code often warns that a k-mesh, which is shifted off Γ, lacks the crystal's symmetry. For 107 bulk crystals with that warning, the HSE06 gaps were within 0.1 eV of VASP's. Its effect on the slabs is untested.", "warnings": ["Nothing tests how far the two crystals would react in time, or whether this interface could be grown. Other faces, endings or oxygen contents can give very different values."], "caution": "Some of these results are doubtful; see the notes after them.", "substrate": {"formula": "Ga2S3", "space_group": "Cc", "lattice_lengths_A": [11.11, 6.403, 7.027], "face": "(010)", "cells_in_the_ending": 1, "outer_planes_before_relaxing": "GaS, GaS₂ at 2.1 Å (the cut goes through a plane of Ga₂S₃, and leaves it partly filled, with GaS)", "on_the_relaxed_bare_face": "each element's outermost atom lies at a depth of 0.0 Å for S and 0.9 Å for Ga", "hse06_gap_eV": 2.98, "r2scan_rvv10_gap_without_spin_orbit_coupling_eV": 2.33, "spin_orbit_coupling_included": true, "bare_ionisation_energy_eV": 7.06, "bare_electron_affinity_eV": 4.08}, "film": {"formula": "Zr", "space_group": "P6_3/mmc", "lattice_lengths_A": [3.236, 3.236, 5.14], "face": "(0001)", "cells_in_the_ending": 1, "outer_planes_before_relaxing": "Zr, Zr at 2.6 Å", "note": "The lattice lengths are the unstrained crystal's, and the bare levels the strained film's.", "bare_work_function_eV": 4.4}, "fit": "15 cells of Zr(0001) on 2 of Ga₂S₃(010), with [1-210] along [101], in 133.7 Å² and 195 atoms; the film is strained by +0.2% and −1.9% in the plane and +0.6% along its normal", "values": {"electron_barrier_eV": 1.39, "hole_barrier_eV": 1.59, "work_of_separation_J_per_m2": 2.63, "shortest_distance_across_A": 2.5, "interface_dipole_eV": -1.06}, "standard_errors": {}, "definitions": {"electron_barrier_eV": "The substrate's conduction edge less the Fermi level.", "hole_barrier_eV": "The Fermi level less the substrate's valence edge.", "work_of_separation_J_per_m2": "The energy to part the interface into two relaxed slabs, with the film still strained.", "shortest_distance_across_A": "The shortest distance between an atom of the substrate and one of the film.", "interface_dipole_eV": "How far joining raises the film's levels against the substrate's, from where a common vacuum level puts them."}, "search": ["the learned potential PET-MAD, with D3's dispersion, relaxed 32 placings, and has a work of separation of 2.56 J/m² for this one, against its own bare slabs", "Ga₂S₃ ends, before relaxing and in one cell of its face, in GaS, GaS₂ at 2.1 Å (the cut goes through a plane of Ga₂S₃, and leaves it partly filled, with GaS)", "Zr ends, before relaxing and in one cell of its face, in Zr, Zr at 2.6 Å"], "other_endings": [], "bonding": "shortest distance across 2.50 Å (Zr–S, the film's atom first); contacts within 1.17 times their covalent radii and 0.7 Å of both atoms' shortest: Zr–S 17.9 per nm² at 2.50–2.83 Å, Zr–Ga 6.7 per nm² at 2.50–3.22 Å", "structure": {"cell_A": [[1.291, 9.514, 0.0], [-14.054, 0.0, 0.0], [0.0, 0.0, 46.08]], "symbols": "S Ga S S Ga Ga S S S Ga Ga S S S Ga Ga S S S Ga Ga S S S Ga Ga S S S Ga Ga S S S Ga Ga S S S Ga Ga S S S Ga Ga S S S Ga Ga S S S Ga Ga S S Ga S S Ga S S Ga Ga S S S Ga Ga S S S Ga Ga S S S Ga Ga S S S Ga Ga S S S Ga Ga S S S Ga Ga S S S Ga Ga S S S Ga Ga S S S Ga Ga S S S Ga Ga S S Ga S Zr Zr Zr Zr Zr Zr Zr Zr Zr Zr Zr Zr Zr Zr Zr Zr Zr Zr Zr Zr Zr Zr Zr Zr Zr Zr Zr Zr Zr Zr Zr Zr Zr Zr Zr Zr Zr Zr Zr Zr Zr Zr Zr Zr Zr Zr Zr Zr Zr Zr Zr Zr Zr Zr Zr Zr Zr Zr Zr Zr Zr Zr Zr Zr Zr Zr Zr Zr Zr Zr Zr Zr Zr Zr Zr", "substrate_atoms": 120, "positions_from_the_learned_potential_A": [[-6.14, 5.44, 7.06], [-5.09, 6.64, 8.52], [-1.53, 3.37, 9.01], [-3.0, 6.88, 8.99], [-6.58, 4.49, 9.09], [-3.09, 4.86, 10.0], [-3.04, 0.27, 10.15], [0.13, 6.65, 10.03], [-4.87, 3.52, 10.15], [-1.55, 1.75, 10.62], [-0.28, 6.31, 12.24], [-4.22, 8.15, 12.22], [-0.03, 1.92, 12.14], [-2.24, 5.05, 12.2], [-2.3, 9.46, 12.29], [-5.78, 9.51, 13.26], [-5.77, 4.98, 13.33], [-3.78, 1.9, 13.34], [-0.66, 8.22, 13.44], [-3.82, 6.23, 13.43], [-4.49, 1.51, 15.38], [-1.27, 3.45, 15.41], [-3.12, 6.71, 15.45], [-6.42, 0.25, 15.47], [-6.38, 4.76, 15.57], [-2.87, 4.76, 16.44], [-2.91, 0.25, 16.54], [0.4, 6.71, 16.55], [-4.78, 3.45, 16.6], [-0.97, 1.51, 16.63], [-0.33, 6.26, 18.58], [-4.14, 8.21, 18.61], [-0.25, 1.95, 18.66], [-2.27, 5.01, 18.67], [-3.51, 0.0, 18.77], [-7.03, 0.0, 19.64], [-5.78, 5.01, 19.74], [-3.76, 1.95, 19.75], [-0.62, 8.21, 19.8], [-3.84, 6.26, 19.83], [-4.46, 1.37, 21.74], [-1.27, 3.52, 21.74], [-3.12, 6.7, 21.87], [-6.42, 0.15, 21.83], [-6.35, 4.84, 22.05], [-2.93, 4.7, 22.76], [-2.88, 0.12, 22.88], [0.78, 6.65, 23.24], [-4.78, 3.37, 23.0], [-1.11, 1.5, 22.85], [-0.92, 6.89, 24.56], [-3.29, 9.37, 27.17], [-0.72, 2.25, 24.98], [-2.65, 5.47, 24.93], [-3.88, 1.36, 25.12], [-7.64, 2.15, 26.53], [-3.8, 3.17, 27.11], [-0.47, 7.48, 26.78], [-1.44, 4.12, 26.46], [-6.55, 5.12, 26.9], [-13.16, 5.44, 7.06], [-12.12, 6.64, 8.52], [-8.56, 3.37, 9.01], [-10.03, 6.88, 8.99], [0.44, 4.49, 9.09], [-10.12, 4.86, 10.0], [-10.06, 0.27, 10.15], [-6.9, 6.65, 10.03], [-11.9, 3.52, 10.15], [-8.58, 1.75, 10.62], [-7.31, 6.31, 12.24], [-11.25, 8.15, 12.22], [-7.06, 1.92, 12.14], [-9.27, 5.05, 12.2], [-9.32, 9.46, 12.29], [1.24, 9.51, 13.26], [-12.8, 4.98, 13.33], [-10.81, 1.9, 13.34], [-7.69, 8.22, 13.44], [-10.84, 6.23, 13.43], [-11.51, 1.51, 15.38], [-8.29, 3.45, 15.41], [-10.15, 6.71, 15.45], [-13.45, 0.25, 15.47], [-13.41, 4.76, 15.57], [-9.89, 4.76, 16.44], [-9.94, 0.25, 16.54], [-6.63, 6.71, 16.55], [-11.81, 3.45, 16.6], [-8.0, 1.51, 16.63], [-7.36, 6.26, 18.58], [-11.16, 8.21, 18.61], [-7.28, 1.95, 18.66], [-9.29, 5.01, 18.67], [-10.54, 0.0, 18.77], [-14.05, 0.0, 19.64], [-12.81, 5.01, 19.74], [-10.79, 1.95, 19.75], [-7.65, 8.21, 19.8], [-10.87, 6.26, 19.83], [-11.48, 1.51, 21.78], [-8.26, 3.47, 22.04], [-10.12, 6.67, 21.85], [-13.46, 0.29, 21.92], [-13.4, 4.79, 21.97], [-9.93, 4.75, 22.94], [-9.94, 0.16, 22.98], [-6.33, 6.7, 23.34], [-11.84, 3.45, 23.03], [-7.94, 1.39, 23.05], [-7.47, 6.42, 25.18], [-11.17, 8.8, 26.0], [-6.64, 1.1, 24.84], [-9.66, 5.76, 25.05], [-10.54, 0.28, 25.23], [-0.26, 0.77, 26.67], [-9.76, 2.44, 25.38], [-7.73, 8.5, 26.61], [-9.99, 4.31, 26.84], [-12.48, 2.35, 27.37], [-10.19, 5.63, 39.02], [-8.35, 5.46, 36.58], [-10.19, 5.63, 33.97], [-8.34, 5.42, 31.43], [-10.22, 5.74, 29.13], [-7.2, 6.9, 39.02], [-5.36, 6.73, 36.58], [-7.21, 6.9, 33.97], [-5.46, 6.65, 31.37], [-7.36, 6.84, 28.7], [-1.67, 6.27, 39.02], [0.17, 6.09, 36.58], [-1.67, 6.26, 33.97], [0.27, 6.16, 31.16], [-1.65, 6.24, 28.76], [-12.74, 7.54, 39.02], [-10.9, 7.36, 36.58], [-12.74, 7.53, 33.97], [-10.96, 7.55, 31.3], [-12.53, 7.69, 28.39], [-9.76, 8.81, 39.02], [-7.92, 8.63, 36.58], [-9.76, 8.8, 33.97], [-7.98, 8.57, 31.26], [-9.76, 8.86, 28.42], [-8.06, 0.56, 39.02], [-6.22, 0.38, 36.58], [-8.07, 0.55, 33.97], [-6.24, 0.37, 31.37], [-8.11, 0.45, 28.82], [-4.22, 8.17, 39.02], [-2.38, 8.0, 36.58], [-4.22, 8.17, 33.97], [-2.4, 7.99, 31.34], [-4.29, 8.02, 28.99], [-1.24, 9.44, 39.02], [0.6, 9.26, 36.58], [-1.24, 9.43, 33.97], [0.48, 9.19, 31.44], [-1.15, 9.33, 28.64], [-13.6, 1.19, 39.02], [-11.76, 1.02, 36.58], [-13.6, 1.19, 33.97], [-11.62, 1.01, 31.46], [-13.62, 1.16, 29.28], [-10.62, 2.46, 39.02], [-8.78, 2.29, 36.58], [-10.62, 2.46, 33.97], [-8.71, 2.26, 31.43], [-10.51, 2.42, 28.96], [-7.63, 3.73, 39.02], [-5.79, 3.56, 36.58], [-7.64, 3.73, 33.97], [-5.72, 3.54, 31.34], [-7.63, 3.69, 28.83], [-5.08, 1.83, 39.02], [-3.24, 1.65, 36.58], [-5.09, 1.82, 33.97], [-3.2, 1.6, 31.32], [-5.08, 1.75, 28.81], [-2.1, 3.1, 39.02], [-0.26, 2.92, 36.58], [-2.1, 3.09, 33.97], [-0.24, 3.07, 31.45], [-2.04, 3.05, 28.98], [-13.17, 4.37, 39.02], [-11.33, 4.19, 36.58], [-13.17, 4.36, 33.97], [-11.36, 4.15, 31.39], [-13.08, 4.38, 28.73], [-4.65, 5.0, 39.02], [-2.81, 4.82, 36.58], [-4.66, 4.99, 33.97], [-2.84, 4.87, 31.34], [-4.68, 4.97, 28.69]], "relaxed_positions_A": [[-6.14, 5.44, 7.06], [-5.09, 6.64, 8.52], [-1.53, 3.37, 9.01], [-3.0, 6.88, 8.99], [-6.58, 4.49, 9.09], [-3.09, 4.86, 10.0], [-3.04, 0.27, 10.15], [0.13, 6.65, 10.03], [-4.87, 3.52, 10.15], [-1.55, 1.75, 10.62], [-0.28, 6.31, 12.24], [-4.22, 8.15, 12.22], [-0.03, 1.92, 12.14], [-2.24, 5.05, 12.2], [-2.3, 9.46, 12.29], [-5.78, 9.51, 13.26], [-5.77, 4.98, 13.33], [-3.78, 1.9, 13.34], [-0.66, 8.22, 13.44], [-3.82, 6.23, 13.43], [-4.49, 1.51, 15.38], [-1.27, 3.45, 15.41], [-3.12, 6.71, 15.45], [-6.42, 0.25, 15.47], [-6.38, 4.76, 15.57], [-2.87, 4.76, 16.44], [-2.91, 0.25, 16.54], [0.4, 6.71, 16.55], [-4.78, 3.45, 16.6], [-0.97, 1.51, 16.63], [-0.33, 6.26, 18.58], [-4.14, 8.21, 18.61], [-0.25, 1.95, 18.66], [-2.27, 5.01, 18.67], [-3.51, 0.0, 18.77], [-7.03, 0.0, 19.64], [-5.78, 5.01, 19.74], [-3.76, 1.95, 19.75], [-0.62, 8.21, 19.8], [-3.84, 6.26, 19.83], [-4.49, 1.41, 21.73], [-1.27, 3.46, 21.64], [-3.12, 6.68, 21.86], [-6.39, 0.14, 21.79], [-6.36, 4.87, 22.11], [-2.91, 4.65, 22.71], [-2.99, 0.18, 22.92], [0.68, 6.51, 23.35], [-4.77, 3.37, 22.96], [-1.09, 1.46, 22.84], [-0.59, 5.97, 25.0], [-3.14, 8.73, 27.18], [-0.41, 2.2, 24.81], [-2.73, 5.39, 24.92], [-3.85, 0.82, 25.22], [-7.01, 1.13, 26.83], [-4.44, 2.72, 27.25], [-0.27, 6.22, 27.24], [-2.6, 4.25, 26.93], [-6.76, 4.86, 27.06], [-13.16, 5.44, 7.06], [-12.12, 6.64, 8.52], [-8.56, 3.37, 9.01], [-10.03, 6.88, 8.99], [0.44, 4.49, 9.09], [-10.12, 4.86, 10.0], [-10.06, 0.27, 10.15], [-6.9, 6.65, 10.03], [-11.9, 3.52, 10.15], [-8.58, 1.75, 10.62], [-7.31, 6.31, 12.24], [-11.25, 8.15, 12.22], [-7.06, 1.92, 12.14], [-9.27, 5.05, 12.2], [-9.32, 9.46, 12.29], [1.24, 9.51, 13.26], [-12.8, 4.98, 13.33], [-10.81, 1.9, 13.34], [-7.69, 8.22, 13.44], [-10.84, 6.23, 13.43], [-11.51, 1.51, 15.38], [-8.29, 3.45, 15.41], [-10.15, 6.71, 15.45], [-13.45, 0.25, 15.47], [-13.41, 4.76, 15.57], [-9.89, 4.76, 16.44], [-9.94, 0.25, 16.54], [-6.63, 6.71, 16.55], [-11.81, 3.45, 16.6], [-8.0, 1.51, 16.63], [-7.36, 6.26, 18.58], [-11.16, 8.21, 18.61], [-7.28, 1.95, 18.66], [-9.29, 5.01, 18.67], [-10.54, 0.0, 18.77], [-14.05, 0.0, 19.64], [-12.81, 5.01, 19.74], [-10.79, 1.95, 19.75], [-7.65, 8.21, 19.8], [-10.87, 6.26, 19.83], [-11.31, 1.4, 21.83], [-8.21, 3.48, 22.14], [-10.08, 6.67, 21.84], [-13.42, 0.24, 21.87], [-13.4, 4.7, 21.99], [-9.97, 4.75, 22.94], [-9.86, 0.3, 23.18], [-6.36, 6.64, 23.51], [-11.8, 3.37, 23.0], [-7.92, 1.35, 23.04], [-7.57, 6.29, 25.37], [-11.8, 8.61, 27.11], [-6.37, 0.97, 24.74], [-9.77, 5.71, 25.06], [-12.23, 0.78, 25.24], [-1.79, 1.59, 26.53], [-9.2, 1.94, 26.96], [-7.89, 8.04, 27.01], [-10.33, 5.19, 27.24], [-12.58, 2.46, 27.2], [-10.4, 5.24, 39.21], [-8.56, 5.06, 36.77], [-10.41, 5.23, 34.16], [-8.35, 5.0, 31.7], [-10.39, 5.26, 29.74], [-7.42, 6.51, 39.21], [-5.58, 6.33, 36.77], [-7.43, 6.5, 34.16], [-5.54, 6.32, 31.53], [-7.5, 6.44, 29.0], [-1.89, 5.87, 39.21], [-0.05, 5.7, 36.77], [-1.89, 5.87, 34.16], [0.03, 5.74, 31.51], [-1.98, 5.78, 29.16], [-12.96, 7.14, 39.21], [-11.12, 6.97, 36.77], [-12.96, 7.13, 34.16], [-11.17, 7.16, 31.7], [-12.74, 7.15, 29.01], [-9.97, 8.41, 39.21], [-8.13, 8.23, 36.77], [-9.98, 8.4, 34.16], [-8.21, 8.14, 31.49], [-9.89, 8.34, 28.79], [-8.28, 0.16, 39.21], [-6.44, -0.01, 36.77], [-8.29, 0.16, 34.16], [-6.51, -0.1, 31.56], [-8.38, 0.2, 29.02], [-4.44, 7.78, 39.21], [-2.6, 7.6, 36.77], [-4.44, 7.77, 34.16], [-2.65, 7.68, 31.5], [-4.53, 7.65, 28.98], [-1.46, 9.04, 39.21], [0.38, 8.87, 36.77], [-1.46, 9.04, 34.16], [0.34, 8.92, 31.5], [-1.34, 8.95, 28.96], [-13.82, 0.8, 39.21], [-11.98, 0.62, 36.77], [-13.82, 0.79, 34.16], [-11.93, 0.59, 31.4], [-13.78, 0.84, 28.88], [-10.83, 2.07, 39.21], [-8.99, 1.89, 36.77], [-10.84, 2.06, 34.16], [-9.05, 1.98, 31.52], [-10.81, 2.19, 28.96], [-7.85, 3.34, 39.21], [-6.01, 3.16, 36.77], [-7.86, 3.33, 34.16], [-6.07, 3.04, 31.42], [-8.0, 3.38, 28.84], [-5.3, 1.43, 39.21], [-3.46, 1.26, 36.77], [-5.3, 1.43, 34.16], [-3.49, 1.23, 31.57], [-5.31, 1.16, 29.01], [-2.32, 2.7, 39.21], [-0.48, 2.53, 36.77], [-2.32, 2.69, 34.16], [-0.5, 2.57, 31.47], [-2.4, 2.61, 29.06], [-13.39, 3.97, 39.21], [-11.55, 3.79, 36.77], [-13.39, 3.96, 34.16], [-11.72, 3.66, 31.68], [-13.44, 4.1, 28.89], [-4.87, 4.6, 39.21], [-3.03, 4.43, 36.77], [-4.87, 4.6, 34.16], [-3.08, 4.39, 31.64], [-4.92, 4.53, 29.0]], "largest_force_eV_per_A": 0.038}, "notes_on_the_results": {"warnings": ["Ga₂S₃'s bare levels, and so the dipole, are those of its partly filled plane, and may be far from a real surface's. So may the line-up, where the crystals hardly bond.", "The joined cell has rearranged, moving an atom of S in Ga₂S₃ by 4.8 Å, and another search could end elsewhere.", "The crystals have begun to react or mix, and the values include that. These atoms have lost at least half of their shortest bonds to their own crystal, and are bonded to the other: 7 S of Ga₂S₃ (from Ga to Zr) and 3 Ga of Ga₂S₃ (from S to Zr).", "Alone, the slab of Ga₂S₃ has rearranged, moving an atom of S by 3.7 Å. Its bare levels are that slab's, and the work is measured against it.", "The method joins the film to the table's slab again only where under 0.5 J/m² of work is left, so this joined cell is the search's own, and may not be the lowest. A lower one would have a higher work, and could have another line-up and dipole.", "The comparison with measurements had each search's own bare slabs and joined cell, so it doesn't test a work that is found this way."]}, "run_times": ["structure search with the learned potential PET-MAD and D3 (195 atoms): 652 s on 16 vCPUs (AMD EPYC).", "r²SCAN+rVV10 potentials and edges of a bulk crystal in our DFT code (10 atoms): 16 s on 16 vCPUs (Intel Xeon).", "HSE06 band edges of a bulk crystal in our DFT code (10 atoms): 13 s on 16 vCPUs (AMD EPYC).", "r²SCAN+rVV10 relaxation of a slab in our DFT code, 4 runs (75 to 195 atoms): 99 to 3,576 s each on 16 vCPUs (AMD EPYC, Intel Xeon).", "r²SCAN+rVV10 single point of a slab in our DFT code (195 atoms): 255 s on 60 vCPUs (AMD EPYC).", "r²SCAN+rVV10 single point of a slab in our DFT code, 2 runs (75 to 120 atoms): 121 to 159 s each on 16 vCPUs (AMD EPYC).", "r²SCAN+rVV10 single point of the table's slab in our DFT code (120 atoms): 215 s on 16 vCPUs (Intel Xeon).", "HSE06 band edges of Ga₂S₃, at listed points and over the zone, in our DFT code (10 atoms): 22 s on 16 vCPUs (AMD EPYC)."]}